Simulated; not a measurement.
{"formula": "Pb4Sn3WO13", "space_group": "R3m", "property": "effective masses", "method": {"name": "r²SCAN without spin–orbit coupling or phonons, as the bare bands' conductivity masses, averaged over each edge's carriers at 300 K", "program": "The DFT code and BoltzTraP2 26.3.1", "known_error": "In our tests against HSE06 with spin–orbit coupling, r²SCAN's mean masses were 8% off for the electrons of 12 semiconductors and 13% off for the holes of nine, which were mostly too light."}, "notes": ["A carrier's mass is the harmonic mean over directions.", "The distance to the next band is the least at one k-point, among the states within 0.1 eV of the edge.", "Spin–orbit coupling on its heavy atoms can change the masses markedly.", "Values are capped at 50 mₑ. A heavier mass is only rough, and the interpolation's noise can make it far too light.", "Coordinates of k are in the reciprocal axes of the conventional cell.", "The remaining notes are on the crystal's structure and ground state.", "The gap in r²SCAN is typically 20 to 30% too narrow, by our tests.", "With spin–orbit coupling a gap in r²SCAN is usually too narrow, so it needn't be nearer the real one than the gap without."], "values": {"electron_mass_mₑ": 0.35, "electron_masses_by_direction_mₑ": {"in the ab plane": 0.33, "along c": 0.41}, "electron_density_of_states_mass_mₑ": 0.35, "effective_density_of_conduction_states_at_300_K_per_cm3": 5.1e+18, "conduction_bottom_at": "Γ", "distance_to_the_next_conduction_band_eV": 0.99, "hole_mass_mₑ": 2.8, "hole_masses_by_direction_mₑ": {"in the ab plane": 1.9, "along c": "over 50"}, "hole_density_of_states_mass_mₑ": 11, "effective_density_of_valence_states_at_300_K_per_cm3": 8.7e+20, "valence_top_at": "near k = (0.34, 0.32, 0.5)", "distance_to_the_next_valence_band_eV": 0.22}, "structure": {"cell": {"a": 7.476, "c": 18.558}, "sites": [["Pb", "3a", 0, 0, 0], ["Pb", "9b", 0.1662, 0.8338, 0.8345], ["Sn", "9b", 0.1675, 0.8325, 0.3298], ["W", "3a", 0, 0, 0.4944], ["O", "3a", 0, 0, 0.1289], ["O", "9b", 0.1217, 0.8783, 0.4382], ["O", "9b", 0.1348, 0.8652, 0.6915], ["O", "9b", 0.2017, 0.7983, 0.9686], ["O", "9b", 0.2092, 0.7908, 0.2202]], "relaxed_in": "r²SCAN", "starting_structure": "a guess, made by putting other elements into another crystal's structure, and relaxing or resizing it with learned potentials"}, "ground_state": {"method": "r²SCAN", "program": "dft", "energy_above_hull_meV_per_atom": 0, "magnetic_order": "none"}, "notes_on_the_results": {"notes": ["Holes, whose edge lies at a point near k = (0.34, 0.32, 0.5): 1.90 mₑ in the ab plane and 300 along c, with a harmonic mean of 2.84. Their density-of-states mass, with all bands and valleys, is 10.7 mₑ. At the edge's own wavevector, the next band lies 0.40 eV lower. Among the states within 0.1 eV of the edge, that vertical distance falls to about 0.22 eV."]}, "run_times": {"this_property": ["r²SCAN single point with band energies, 3 runs (21 atoms, 3×3×3 k-mesh): from 15 s (bands at 1 k-point) to 36 s (bands at 32 k-points) on 4 vCPUs (Intel Xeon), summing to 78 s.", "r²SCAN single point with band energies, 4 runs (21 atoms, 3×3×3 k-mesh): from 50 s (bands at 183 k-points) to 72 s (bands at 320 k-points) on 16 vCPUs (Intel Xeon), summing to 3.9 min.", "BoltzTraP2, band interpolation and Boltzmann transport (21 atoms, 3 bands, 452 irreducible k-points): 16 s on 4 vCPUs (AMD EPYC).", "Together these used 69 vCPU-minutes."]}}